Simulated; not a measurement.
{"material": "Pnnm PtGe₂(101) on P2₁/c La₂SiO₅(010)", "family": "metals on semiconductors and insulators", "design": {"substrate": "La2SiO5", "film": "PtGe2", "fit": 1}, "method": "One abrupt interface between two stoichiometric slabs in vacuum, at 0 K, with the film strained to the substrate. Indices are on the axes of each space group's standard setting. Each crystal was relaxed beforehand in r²SCAN+rVV10 in VASP. The learned potential PET-MAD ranked its faces and endings, and with D3 chose the arrangement, and but for magnetic metals and some other magnets set the film's thinning and inner displacements and each slab's far face, which DFT holds as they are. r²SCAN+rVV10 in our DFT code (PAW, 480 eV, dipole correction) relaxed up to 6 Å on each side of the interface, and the same atoms of each slab alone, for up to three pairs of endings. The values are those of the pair with the highest work of separation less the cost of its two cuts, which is the potential's less what the bare slabs gain in DFT. That pair's bare film is then compared, by its shape, with a table, made once beforehand, of the substrates that this library's calculations relaxed for the same cut of its face. Here the most like of them lies clearly above the lowest in a cell that tiles this one, of those with no more paired anions. So the film is also started from that lowest slab, strained to fit, and relaxed and run in the same way as the search's. It ends 0.13 J/m² lower, so the work of separation, the film's bare levels and the dipole are that film's. Band edges are those of the unstrained bulk crystals in HSE06, plus any spin–orbit shift, lined up by the atoms' potentials in each slab's middle, and followed to the interface along any field there. The spin–orbit shifts of La₂SiO₅ are from r²SCAN in VASP.", "check_against_measurements": {"summary": "The barriers were compared with published measurements on 249 pairs, whatever face was measured and with a pair's two barriers related by its measured gap, and were 0.45 eV off for electrons and 0.53 for holes (root mean square), with the largest misses on wide gaps. Their differences between two substrates under one metal beat predicting none, though for electrons only narrowly without the gaps of over 5 eV, but those between two metals on one substrate didn't: they were 0.44 eV off against 0.38, though 70% of those measured at 0.2 eV or more had the right sign. The works were compared with those of 62 pairs, mostly from liquid drops on ceramics or glass and then raised by 28% (the median by which the solid metals' calculated surface energies exceed their liquids' measured surface tensions), and were 0.76 J/m² too high on average, most of all on nitrides, SiC and diamond, and their differences were worse than predicting none (1.04 against 0.54 J/m²). The dipole is unchecked. Where two metals' barriers were calculated to differ by 0.65 eV or more, the measured difference was typically a third of that, so a ranking of metals is the calculation's, and may not hold in real contacts. The 25 electron barriers that were calculated at 0.6 eV or less, with 1.5 eV or more for holes, were 0.5 eV too low on average. About a fifth of the library was added after this comparison: most of its magnets, ordered alloys and semimetals, every crystal of over 24 atoms, and those with Pr, Nd or a noble gas. Eleven electron barriers with those metals, seven of them Cr's, were then 0.77 eV off, or 0.43 without Cr on BN, which was 2.2 eV too low. Three more were stopped unfinished.", "properties": {"electron barrier": {"bar": "missed, with an error in a change of substrate of 0.63 eV, against a bar of 0.40 and 1.31 for predicting no change", "least_change_taken_as_resolved": "0.65 eV"}, "hole barrier": {"bar": "missed, with an error in a change of substrate of 0.80 eV, against a bar of 0.40 and 1.71 for predicting no change", "least_change_taken_as_resolved": "0.8 eV"}}, "failed": {"a barrier's change between two metals on one substrate": "an error of 0.44 eV, against a bar of 0.40 and 0.38 for predicting no change", "work of separation": "an error in a change of 1.04 J/m², against a bar of 0.45 and 0.54 for predicting no change"}}, "known_limit": "Against measurements of liquid metals on crystals with a gap, this method's works of separation did worse than predicting no change. They are those of ideal, clean faces, and can be many times the measured ones, above all on diamond, SiC and nitrides.", "warnings": ["Only those faces of La₂SiO₅ that have small cells were tried, so it may have one of lower energy.", "Nothing tests how far the two crystals would react in time, or whether this interface could be grown. Other faces, endings or oxygen contents can give very different values."], "caution": "Some of these results are doubtful; see the notes after them.", "substrate": {"formula": "La2SiO5", "space_group": "P2_1/c", "lattice_lengths_A": [9.279, 7.502, 7.012], "face": "(010)", "cells_in_the_ending": 1, "outer_planes_before_relaxing": "O, La₂O₂ at 0.8 Å, SiO at 1.3 Å, O at 1.6 Å", "on_the_relaxed_bare_face": "each element's outermost atom lies at a depth of 0.0 Å for O, 0.9 Å for La and 1.2 Å for Si", "hse06_gap_eV": 6.24, "r2scan_rvv10_gap_without_spin_orbit_coupling_eV": 5.07, "spin_orbit_coupling_included": true, "bare_ionisation_energy_eV": 6.87, "bare_electron_affinity_eV": 0.63}, "film": {"formula": "PtGe2", "space_group": "Pnnm", "lattice_lengths_A": [5.759, 6.216, 2.939], "face": "(101)", "cells_in_the_ending": 1, "outer_planes_before_relaxing": "Ge₂, Pt₂ at 0.4 Å, Ge₂ at 0.9 Å, Ge₂ at 2.6 Å", "on_the_relaxed_bare_face": "each element's outermost atom lies at a depth of 0.0 Å for Pt and 0.1 Å for Ge", "note": "The lattice lengths are the unstrained crystal's, and the bare levels the strained film's.", "bare_work_function_eV": 4.62}, "fit": "3 cells of PtGe₂(101) on 2 of La₂SiO₅(010), with [1-1-1] along [100], in 123.3 Å² and 250 atoms; the film is strained by +3.9% and −1.5% in the plane and −1.0% along its normal", "values": {"electron_barrier_eV": 2.63, "hole_barrier_eV": 3.61, "work_of_separation_J_per_m2": 0.78, "shortest_distance_across_A": 1.91, "interface_dipole_eV": 1.36}, "standard_errors": {}, "definitions": {"electron_barrier_eV": "The substrate's conduction edge less the Fermi level.", "hole_barrier_eV": "The Fermi level less the substrate's valence edge.", "work_of_separation_J_per_m2": "The energy to part the interface into two relaxed slabs, with the film still strained.", "shortest_distance_across_A": "The shortest distance between an atom of the substrate and one of the film.", "interface_dipole_eV": "How far joining raises the film's levels against the substrate's, from where a common vacuum level puts them."}, "search": ["the learned potential PET-MAD, with D3's dispersion, relaxed 32 placings, and has a work of separation of 0.87 J/m² for this one, against its own bare slabs", "La₂SiO₅ ends, before relaxing and in one cell of its face, in O, La₂O₂ at 0.8 Å, SiO at 1.3 Å, O at 1.6 Å", "PtGe₂ ends, before relaxing and in one cell of its face, in Ge₂, Pt₂ at 0.4 Å, Ge₂ at 0.9 Å, Ge₂ at 2.6 Å"], "other_endings": [], "bonding": "shortest distance across 1.91 Å (Ge–O, the film's atom first); contacts within 1.17 times their covalent radii and 0.7 Å of both atoms' shortest: Ge–O 3.2 per nm² at 1.91–2.14 Å, Pt–La 3.2 per nm² at 3.14–3.55 Å, Ge–La 4.9 per nm² at 3.42–3.81 Å", "structure": {"cell_A": [[-2.962, 8.794, 0.0], [-14.023, 0.0, 0.0], [0.0, 0.0, 44.8]], "symbols": "O La O O La Si O O O O Si La O O La O O La O O La Si O O O O Si La O O La O O La O O La Si O O O O Si La O O La O O La O O La Si O O O O Si La O O La O O La O O La Si O O O O Si La O O La O O La O O La Si O O O O Si La O O La O O La O O La Si O O O O Si La O O La O O La O O La Si O O O O Si La O O La O O La O O La Si O O O O Si La O O La O O La O O La Si O O O O Si La O O La O Ge Ge Pt Pt Ge Ge Ge Ge Pt Pt Ge Ge Ge Ge Pt Pt Ge Ge Ge Ge Pt Pt Ge Ge Ge Ge Pt Pt Ge Ge Ge Ge Pt Pt Ge Ge Ge Ge Pt Pt Ge Ge Ge Ge Pt Pt Ge Ge Ge Ge Pt Pt Ge Ge Ge Ge Pt Pt Ge Ge Ge Ge Pt Pt Ge Ge Ge Ge Pt Pt Ge Ge Ge Ge Pt Pt Ge Ge Ge Ge Pt Pt Ge Ge Ge Ge Pt Pt Ge Ge", "substrate_atoms": 160, "positions_from_the_learned_potential_A": [[-7.29, 3.74, 6.79], [-6.09, 5.48, 7.84], [-14.21, 1.08, 7.58], [-5.99, 7.81, 7.59], [-8.11, 8.63, 7.64], [-7.39, 2.65, 7.95], [-8.26, 6.3, 8.02], [-3.75, 5.42, 8.38], [-6.21, 3.13, 9.0], [-1.72, 2.62, 8.95], [-2.46, 6.11, 9.09], [-1.85, 0.14, 9.27], [-4.22, 0.94, 9.39], [-9.67, 7.7, 9.51], [-3.92, 3.39, 9.79], [-2.1, 5.21, 10.39], [-5.68, 5.25, 10.43], [-7.49, 3.4, 11.15], [-6.06, 7.77, 11.29], [-0.67, 1.0, 11.31], [-5.44, 0.08, 11.34], [-5.89, 6.2, 11.71], [-5.29, 2.57, 11.76], [-2.82, 3.19, 12.03], [-7.14, 5.59, 12.57], [-4.66, 6.22, 12.82], [-4.1, 2.63, 12.87], [-4.57, 8.69, 13.22], [-9.31, 7.8, 13.24], [-3.9, 1.05, 13.28], [-2.47, 5.37, 13.44], [-4.34, 3.58, 14.14], [-7.84, 3.58, 14.18], [-5.97, 5.37, 14.88], [-0.39, 1.05, 15.05], [-5.81, 7.8, 15.09], [-8.07, 8.69, 15.1], [-7.6, 2.63, 15.45], [-8.17, 6.22, 15.51], [-3.64, 5.59, 15.76], [-6.34, 3.2, 16.32], [-1.8, 2.58, 16.57], [-2.37, 6.17, 16.62], [-1.9, 0.1, 16.97], [-4.17, 0.99, 16.99], [-9.58, 7.74, 17.03], [-4.0, 3.42, 17.19], [-2.13, 5.21, 17.89], [-5.64, 5.21, 17.93], [-7.51, 3.42, 18.64], [-6.07, 7.74, 18.8], [-0.66, 0.99, 18.84], [-5.41, 0.1, 18.85], [-5.88, 6.17, 19.2], [-5.31, 2.58, 19.26], [-2.83, 3.2, 19.51], [-7.16, 5.6, 20.05], [-4.69, 6.2, 20.32], [-4.09, 2.58, 20.36], [-4.53, 8.71, 20.78], [-9.3, 7.79, 20.76], [-3.89, 1.01, 20.77], [-2.49, 5.35, 20.88], [-4.34, 3.5, 21.65], [-7.87, 3.54, 21.68], [-6.04, 5.36, 22.29], [-14.29, 1.11, 22.54], [-5.71, 7.85, 22.7], [-8.0, 8.68, 22.74], [-7.54, 2.62, 22.99], [-8.23, 6.25, 23.02], [-3.78, 5.56, 23.08], [-6.28, 3.35, 23.72], [-1.85, 2.59, 23.81], [-2.59, 6.17, 24.0], [-1.75, 0.26, 24.53], [-3.98, 0.95, 24.51], [-9.54, 7.61, 24.82], [-4.03, 3.23, 24.41], [-2.64, 5.15, 25.26], [-14.3, 3.74, 6.79], [-13.11, 5.48, 7.84], [-7.19, 1.08, 7.58], [-13.0, 7.81, 7.59], [-15.13, 8.63, 7.64], [-14.4, 2.65, 7.95], [-15.27, 6.3, 8.02], [-10.76, 5.42, 8.38], [-13.22, 3.13, 9.0], [-8.73, 2.62, 8.95], [-9.47, 6.11, 9.09], [-8.86, 0.14, 9.27], [-11.23, 0.94, 9.39], [-2.66, 7.7, 9.51], [-10.93, 3.39, 9.79], [-9.12, 5.21, 10.39], [-12.69, 5.25, 10.43], [-14.5, 3.4, 11.15], [-13.08, 7.77, 11.29], [-7.68, 1.0, 11.31], [-12.45, 0.08, 11.34], [-12.9, 6.2, 11.71], [-12.31, 2.57, 11.76], [-9.83, 3.19, 12.03], [-14.15, 5.59, 12.57], [-11.68, 6.22, 12.82], [-11.11, 2.63, 12.87], [-11.58, 8.69, 13.22], [-16.33, 7.8, 13.24], [-10.91, 1.05, 13.28], [-9.48, 5.37, 13.44], [-11.35, 3.58, 14.14], [-14.85, 3.58, 14.18], [-12.98, 5.37, 14.88], [-7.41, 1.05, 15.05], [-12.82, 7.8, 15.09], [-15.08, 8.69, 15.1], [-14.61, 2.63, 15.45], [-15.18, 6.22, 15.51], [-10.65, 5.59, 15.76], [-13.35, 3.2, 16.32], [-8.82, 2.58, 16.57], [-9.38, 6.17, 16.62], [-8.91, 0.1, 16.97], [-11.18, 0.99, 16.99], [-16.59, 7.74, 17.03], [-11.01, 3.42, 17.19], [-9.14, 5.21, 17.89], [-12.65, 5.21, 17.93], [-14.52, 3.42, 18.64], [-13.09, 7.74, 18.8], [-7.67, 0.99, 18.84], [-12.42, 0.1, 18.85], [-12.89, 6.17, 19.2], [-12.32, 2.58, 19.26], [-9.84, 3.2, 19.51], [-14.17, 5.63, 20.05], [-11.68, 6.22, 20.31], [-11.1, 2.61, 20.37], [-11.53, 8.73, 20.78], [-16.34, 7.76, 20.72], [-10.91, 1.05, 20.79], [-9.49, 5.4, 20.91], [-11.29, 3.59, 21.64], [-14.79, 3.55, 21.51], [-13.05, 5.39, 22.28], [-7.23, 1.04, 22.59], [-12.77, 7.8, 22.66], [-15.11, 8.62, 22.68], [-14.56, 2.7, 22.86], [-15.27, 6.08, 23.04], [-10.75, 5.72, 23.26], [-13.31, 3.39, 23.65], [-8.8, 2.39, 23.98], [-9.43, 6.12, 24.13], [-8.95, 0.12, 24.54], [-11.09, 0.99, 24.31], [-2.74, 7.73, 24.33], [-11.0, 3.24, 24.28], [-9.18, 4.84, 25.09], [-14.57, 4.45, 38.01], [-0.61, 0.8, 37.97], [-12.15, 4.22, 37.64], [-2.2, 2.7, 37.66], [-15.34, 6.86, 37.57], [-3.89, 4.61, 37.56], [-1.1, 3.11, 35.5], [-12.46, 5.33, 35.47], [-12.67, 2.74, 35.16], [-2.85, 1.3, 35.16], [-1.86, 5.39, 34.8], [-4.51, 3.17, 34.8], [-1.61, 1.84, 32.99], [-12.98, 4.05, 32.99], [-13.2, 1.5, 32.57], [-14.68, 5.9, 32.57], [-2.41, 4.09, 32.15], [-5.07, 1.88, 32.15], [-2.16, 0.58, 30.35], [-13.49, 2.77, 30.35], [-13.73, 0.28, 30.0], [-15.18, 4.61, 29.98], [-2.94, 2.85, 29.63], [-2.89, 6.45, 29.74], [-14.06, 4.83, 27.6], [-14.14, 1.26, 27.64], [-3.17, 7.53, 27.57], [-1.84, 3.09, 27.44], [-3.55, 1.32, 27.13], [-3.29, 5.12, 27.03], [-6.21, 7.38, 38.01], [-6.27, 3.73, 37.97], [-3.79, 7.15, 37.64], [-7.86, 5.63, 37.66], [-4.01, 0.99, 37.57], [-9.55, 7.54, 37.56], [-6.76, 6.04, 35.5], [-4.09, 8.26, 35.47], [-4.31, 5.67, 35.16], [-8.51, 4.23, 35.16], [-7.52, 8.33, 34.8], [-10.18, 6.11, 34.8], [-7.28, 4.77, 32.99], [-4.62, 6.98, 32.99], [-4.84, 4.43, 32.57], [-3.36, 0.03, 32.57], [-8.07, 7.02, 32.15], [-10.73, 4.81, 32.15], [-7.82, 3.49, 30.35], [-5.18, 5.68, 30.35], [-5.37, 3.2, 29.92], [-6.82, 7.59, 29.98], [-8.58, 5.78, 29.63], [-5.59, 0.63, 29.62], [-5.66, 7.79, 27.64], [-5.79, 4.18, 27.55], [-5.95, 1.61, 27.39], [-7.46, 6.11, 27.5], [-9.13, 4.45, 26.93], [-9.12, 7.93, 26.84], [-8.91, 1.52, 38.01], [-11.93, 6.66, 37.97], [-6.49, 1.29, 37.64], [-13.53, 8.56, 37.66], [-9.67, 3.92, 37.57], [-12.25, 1.67, 37.56], [-9.46, 0.18, 35.5], [-6.79, 2.4, 35.47], [-9.98, 8.6, 35.16], [-14.18, 7.16, 35.16], [-10.22, 2.46, 34.8], [-12.88, 0.24, 34.8], [-12.94, 7.71, 32.99], [-7.32, 1.12, 32.99], [-10.5, 7.36, 32.57], [-9.02, 2.97, 32.57], [-10.77, 1.16, 32.15], [-16.39, 7.74, 32.15], [-13.47, 6.38, 30.35], [-10.81, 8.61, 30.32], [-11.03, 6.11, 29.96], [-9.51, 1.72, 29.94], [-14.25, 8.68, 29.71], [-11.22, 3.55, 29.65], [-8.4, 2.02, 27.56], [-11.42, 7.08, 27.61], [-11.58, 4.56, 27.42], [-10.14, 0.23, 27.49], [-14.76, 7.24, 27.25], [-11.81, 2.08, 27.32]], "relaxed_positions_A": [[-7.29, 3.74, 6.79], [-6.09, 5.48, 7.84], [-14.21, 1.08, 7.58], [-5.99, 7.81, 7.59], [-8.11, 8.63, 7.64], [-7.39, 2.65, 7.95], [-8.26, 6.3, 8.02], [-3.75, 5.42, 8.38], [-6.21, 3.13, 9.0], [-1.72, 2.62, 8.95], [-2.46, 6.11, 9.09], [-1.85, 0.14, 9.27], [-4.22, 0.94, 9.39], [-9.67, 7.7, 9.51], [-3.92, 3.39, 9.79], [-2.1, 5.21, 10.39], [-5.68, 5.25, 10.43], [-7.49, 3.4, 11.15], [-6.06, 7.77, 11.29], [-0.67, 1.0, 11.31], [-5.44, 0.08, 11.34], [-5.89, 6.2, 11.71], [-5.29, 2.57, 11.76], [-2.82, 3.19, 12.03], [-7.14, 5.59, 12.57], [-4.66, 6.22, 12.82], [-4.1, 2.63, 12.87], [-4.57, 8.69, 13.22], [-9.31, 7.8, 13.24], [-3.9, 1.05, 13.28], [-2.47, 5.37, 13.44], [-4.34, 3.58, 14.14], [-7.84, 3.58, 14.18], [-5.97, 5.37, 14.88], [-0.39, 1.05, 15.05], [-5.81, 7.8, 15.09], [-8.07, 8.69, 15.1], [-7.6, 2.63, 15.45], [-8.17, 6.22, 15.51], [-3.64, 5.59, 15.76], [-6.34, 3.2, 16.32], [-1.8, 2.58, 16.57], [-2.37, 6.17, 16.62], [-1.9, 0.1, 16.97], [-4.17, 0.99, 16.99], [-9.58, 7.74, 17.03], [-4.0, 3.42, 17.19], [-2.13, 5.21, 17.89], [-5.64, 5.21, 17.93], [-7.51, 3.42, 18.64], [-6.07, 7.74, 18.8], [-0.66, 0.99, 18.84], [-5.41, 0.1, 18.85], [-5.88, 6.17, 19.2], [-5.31, 2.58, 19.26], [-2.83, 3.2, 19.51], [-7.16, 5.6, 20.04], [-4.69, 6.21, 20.32], [-4.09, 2.58, 20.37], [-4.53, 8.71, 20.77], [-9.29, 7.79, 20.78], [-3.9, 1.02, 20.8], [-2.49, 5.36, 20.86], [-4.32, 3.52, 21.65], [-7.82, 3.51, 21.58], [-6.05, 5.36, 22.26], [-14.24, 1.06, 22.53], [-5.76, 7.87, 22.73], [-8.03, 8.62, 22.76], [-7.55, 2.62, 22.91], [-8.24, 6.18, 23.0], [-3.8, 5.62, 23.05], [-6.32, 3.38, 23.69], [-1.89, 2.48, 23.74], [-2.57, 6.14, 23.99], [-1.71, 0.18, 24.54], [-4.03, 0.93, 24.71], [-9.56, 7.56, 24.75], [-4.01, 3.26, 24.26], [-2.63, 5.05, 25.19], [-14.3, 3.74, 6.79], [-13.11, 5.48, 7.84], [-7.19, 1.08, 7.58], [-13.0, 7.81, 7.59], [-15.13, 8.63, 7.64], [-14.4, 2.65, 7.95], [-15.27, 6.3, 8.02], [-10.76, 5.42, 8.38], [-13.22, 3.13, 9.0], [-8.73, 2.62, 8.95], [-9.47, 6.11, 9.09], [-8.86, 0.14, 9.27], [-11.23, 0.94, 9.39], [-2.66, 7.7, 9.51], [-10.93, 3.39, 9.79], [-9.12, 5.21, 10.39], [-12.69, 5.25, 10.43], [-14.5, 3.4, 11.15], [-13.08, 7.77, 11.29], [-7.68, 1.0, 11.31], [-12.45, 0.08, 11.34], [-12.9, 6.2, 11.71], [-12.31, 2.57, 11.76], [-9.83, 3.19, 12.03], [-14.15, 5.59, 12.57], [-11.68, 6.22, 12.82], [-11.11, 2.63, 12.87], [-11.58, 8.69, 13.22], [-16.33, 7.8, 13.24], [-10.91, 1.05, 13.28], [-9.48, 5.37, 13.44], [-11.35, 3.58, 14.14], [-14.85, 3.58, 14.18], [-12.98, 5.37, 14.88], [-7.41, 1.05, 15.05], [-12.82, 7.8, 15.09], [-15.08, 8.69, 15.1], [-14.61, 2.63, 15.45], [-15.18, 6.22, 15.51], [-10.65, 5.59, 15.76], [-13.35, 3.2, 16.32], [-8.82, 2.58, 16.57], [-9.38, 6.17, 16.62], [-8.91, 0.1, 16.97], [-11.18, 0.99, 16.99], [-16.59, 7.74, 17.03], [-11.01, 3.42, 17.19], [-9.14, 5.21, 17.89], [-12.65, 5.21, 17.93], [-14.52, 3.42, 18.64], [-13.09, 7.74, 18.8], [-7.67, 0.99, 18.84], [-12.42, 0.1, 18.85], [-12.89, 6.17, 19.2], [-12.32, 2.58, 19.26], [-9.84, 3.2, 19.51], [-14.17, 5.62, 20.05], [-11.68, 6.22, 20.31], [-11.1, 2.6, 20.37], [-11.54, 8.72, 20.78], [-16.34, 7.76, 20.71], [-10.91, 1.03, 20.79], [-9.5, 5.37, 20.9], [-11.3, 3.56, 21.65], [-14.79, 3.51, 21.48], [-13.04, 5.36, 22.28], [-7.19, 1.04, 22.58], [-12.76, 7.79, 22.69], [-15.08, 8.59, 22.7], [-14.56, 2.65, 22.84], [-15.27, 6.07, 23.02], [-10.77, 5.65, 23.22], [-13.36, 3.37, 23.67], [-8.86, 2.4, 23.84], [-9.46, 6.06, 24.1], [-8.91, 0.14, 24.54], [-11.08, 0.96, 24.35], [-2.7, 7.68, 24.4], [-11.05, 3.19, 24.33], [-9.26, 4.81, 25.09], [-14.39, 4.97, 37.98], [-0.43, 1.32, 37.95], [-11.98, 4.74, 37.61], [-2.03, 3.22, 37.63], [-15.16, 7.37, 37.55], [-3.71, 5.12, 37.53], [-0.93, 3.63, 35.47], [-12.28, 5.85, 35.45], [-12.5, 3.26, 35.14], [-2.68, 1.82, 35.13], [-1.69, 5.91, 34.77], [-4.34, 3.69, 34.77], [-1.44, 2.36, 32.96], [-12.8, 4.57, 32.97], [-13.03, 2.02, 32.55], [-14.51, 6.41, 32.55], [-2.23, 4.61, 32.13], [-4.89, 2.4, 32.13], [-2.0, 1.05, 30.31], [-13.31, 3.31, 30.35], [-13.55, 0.82, 29.96], [-15.01, 5.15, 29.98], [-2.74, 3.31, 29.49], [-2.71, 6.98, 29.69], [-14.19, 4.52, 27.58], [-14.33, 1.09, 27.54], [-3.32, 7.4, 27.35], [-1.99, 2.87, 27.16], [-3.82, 1.13, 26.69], [-3.4, 4.95, 26.99], [-6.03, 7.9, 37.98], [-6.09, 4.25, 37.95], [-3.61, 7.67, 37.61], [-7.69, 6.15, 37.63], [-3.84, 1.51, 37.55], [-9.37, 8.05, 37.53], [-6.59, 6.56, 35.47], [-3.92, 8.78, 35.45], [-4.14, 6.19, 35.14], [-8.34, 4.75, 35.13], [-7.35, 8.84, 34.77], [-10.0, 6.62, 34.77], [-7.1, 5.29, 32.96], [-4.44, 7.5, 32.97], [-4.66, 4.95, 32.55], [-3.18, 0.55, 32.55], [-7.89, 7.54, 32.13], [-10.55, 5.33, 32.13], [-7.61, 3.97, 30.34], [-4.98, 6.14, 30.33], [-5.17, 3.66, 29.91], [-6.62, 8.04, 29.92], [-8.44, 6.24, 29.61], [-5.36, 1.08, 29.52], [-5.76, 7.77, 27.55], [-5.87, 4.1, 27.48], [-6.15, 1.54, 27.22], [-7.52, 6.03, 27.37], [-9.26, 4.37, 26.95], [-9.23, 7.81, 26.85], [-8.73, 2.04, 37.98], [-11.75, 7.18, 37.95], [-6.31, 1.8, 37.61], [-13.35, 9.08, 37.63], [-9.5, 4.44, 37.55], [-12.07, 2.19, 37.53], [-9.29, 0.7, 35.47], [-6.62, 2.91, 35.45], [-9.8, 9.12, 35.14], [-14.0, 7.68, 35.13], [-10.05, 2.98, 34.77], [-12.7, 0.76, 34.77], [-12.76, 8.22, 32.96], [-7.14, 1.64, 32.97], [-10.33, 7.88, 32.55], [-8.84, 3.48, 32.55], [-10.59, 1.68, 32.13], [-16.21, 8.26, 32.13], [-13.29, 6.91, 30.35], [-10.59, 9.1, 30.3], [-10.86, 6.62, 29.96], [-9.28, 2.2, 29.98], [-14.06, 9.21, 29.69], [-10.98, 4.01, 29.67], [-8.58, 1.94, 27.56], [-11.51, 6.92, 27.53], [-11.72, 4.39, 27.34], [-10.26, -0.01, 27.38], [-14.88, 6.92, 27.5], [-11.99, 1.83, 27.45]], "largest_force_eV_per_A": 0.057}, "notes_on_the_results": {"warnings": ["The joined cell has rearranged, moving an atom of Ge in PtGe₂ by 1.3 Å, and another search could end elsewhere.", "Alone, the slab of PtGe₂ has rearranged, moving an atom of Ge by 1.6 Å. Its bare levels are that slab's, and the work is measured against it.", "The joined cell is the search's own, and wasn't started again from the lower bare film, so it may not be the lowest. A lower one would have a higher work, and could have another line-up and dipole.", "The comparison with measurements had each search's own bare slabs and joined cell, so it doesn't test a work that is found this way."]}, "run_times": ["structure search with the learned potential PET-MAD and D3 (250 atoms): 660 s on 16 vCPUs (AMD EPYC).", "r²SCAN+rVV10 potentials and edges of a bulk crystal in our DFT code (32 atoms): 19 s on 16 vCPUs (Intel Xeon).", "HSE06 band edges of a bulk crystal in our DFT code (32 atoms): 12 s on 60 vCPUs (AMD EPYC).", "r²SCAN+rVV10 relaxation of a slab in our DFT code, 3 runs (90 to 250 atoms): 137 to 3,006 s each on 16 vCPUs (AMD EPYC).", "r²SCAN+rVV10 single point of a slab in our DFT code (250 atoms): 540 s on 60 vCPUs (Intel Xeon).", "r²SCAN+rVV10 single point of a slab in our DFT code, 2 runs (90 to 160 atoms): 210 to 285 s each on 16 vCPUs (AMD EPYC, Intel Xeon).", "r²SCAN+rVV10 relaxation of the film that starts from the table's slab in our DFT code (90 atoms): 188 s on 16 vCPUs (Intel Xeon).", "r²SCAN+rVV10 single point of the film that starts from the table's slab in our DFT code (90 atoms): 108 s on 16 vCPUs (Intel Xeon).", "HSE06 band edges of La₂SiO₅, at listed points and over the zone, in our DFT code (32 atoms): 32 s on 16 vCPUs (AMD EPYC)."]}